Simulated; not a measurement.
{"material": "P-4m2 AlInAs₂(001) [zincblende (100)] on I-42d ZnSnSb₂(100)", "family": "junctions of semiconductors and insulators", "design": {"substrate": "ZnSnSb2", "film": "AlInAs2", "fit": 1}, "method": "One abrupt interface between two stoichiometric slabs in vacuum, at 0 K, with the film strained to the substrate. Indices are on the axes of each space group's standard setting. Each crystal was relaxed beforehand in r²SCAN+rVV10 in VASP. The learned potential PET-MAD ranked its faces and endings, and with D3 chose the arrangement, and but for magnetic metals and some other magnets set the film's thinning and inner displacements and each slab's far face, which DFT holds as they are. r²SCAN+rVV10 in our DFT code (PAW, 480 eV, dipole correction) relaxed up to 6 Å on each side of the interface, and the same atoms of each slab alone, for up to three pairs of endings. The values are those of the pair with the highest work of separation less the cost of its two cuts, which is the potential's less what the bare slabs gain in DFT. Band edges are those of the unstrained bulk crystals in HSE06, plus any spin–orbit shift from r²SCAN in VASP, lined up by the atoms' potentials in each slab's middle, and followed to the interface along any field there.", "check_against_measurements": {"summary": "The valence offsets were compared with published measurements on 103 pairs, whatever face was measured, and the conduction offsets on 40, many of them derived from measured gaps. They were 0.91 and 0.93 eV off (root mean square). Half of the valence offsets were within 0.38 eV, but 19 missed by over 1 eV, and the worst by 3.9 eV. Sorted afterwards, those with a face that is said to be made neutral by a partly filled plane, or with a warning of a field, did no better than predicting no change, and those with a gap of over 6 eV were about 1.2 eV off. The work and the dipole are unchecked. About a fifth of the library was added after this comparison: most of its magnets, ordered alloys and semimetals, every crystal of over 24 atoms, and those with Pr, Nd or a noble gas.", "properties": {"valence offset": {"bar": "missed, with a mean error in a change of 0.92 eV, against a bar of 0.35 and 1.76 for predicting no change", "least_change_taken_as_resolved": "0.95 eV"}, "conduction offset": {"bar": "missed, with a mean error in a change of 0.70 eV, against a bar of 0.35 and 1.42 for predicting no change", "least_change_taken_as_resolved": "0.95 eV"}}}, "warnings": ["Under this face, AlInAs₂'s ordered cell has planes with unlike shares of In and Al, where a random alloy's are alike. So its bare levels and the values belong to this ordering and ending, and needn't be the alloy's.", "AlInAs₂ is a small ordered cell, which stands for a crystal whose mixed atoms are usually disordered. Its gap and band edges may differ from a random one's by a few tenths of an eV.", "Nothing tests how far the two crystals would react in time, or whether this interface could be grown. Other faces, endings or oxygen contents can give very different values."], "caution": "Some of these results are doubtful; see the notes after them.", "substrate": {"formula": "ZnSnSb2", "space_group": "I-42d", "lattice_lengths_A": [6.287, 6.287, 12.616], "face": "(100)", "cells_in_the_ending": 1, "outer_planes_before_relaxing": "Sb₂, Zn₂Sn₂ at 1.7 Å (the cut goes through a plane of Sb₃, and leaves it partly filled, with Sb₂)", "on_the_relaxed_bare_face": "each element's outermost atom lies at a depth of 0.0 Å for Sb, 1.7 Å for Sn and 1.8 Å for Zn", "hse06_gap_eV": 0.36, "r2scan_rvv10_gap_without_spin_orbit_coupling_eV": 0.23, "spin_orbit_coupling_included": true, "bare_ionisation_energy_eV": 4.48, "bare_electron_affinity_eV": 4.11}, "film": {"formula": "AlInAs2", "space_group": "P-4m2", "lattice_lengths_A": [4.14, 4.14, 5.898], "face": "(001)", "cells_in_the_ending": 2, "outer_planes_before_relaxing": "In, As₂ at 1.6 Å, Al₂ at 2.9 Å", "on_the_relaxed_bare_face": "each element's outermost atom lies at a depth of 0.0 Å for In, 0.4 Å for As and 1.8 Å for Al", "note": "The lattice lengths are the unstrained crystal's, and the bare levels the strained film's.", "hse06_gap_eV": 1.4, "r2scan_rvv10_gap_without_spin_orbit_coupling_eV": 1.22, "spin_orbit_coupling_included": true, "bare_ionisation_energy_eV": 4.65, "bare_electron_affinity_eV": 3.25}, "fit": "10 cells of AlInAs₂(001) on 2 of ZnSnSb₂(100), with [1-30] along [010], in 158.6 Å² and 272 atoms; the film is strained by −3.6% and −4.0% in the plane and +4.0% along its normal", "values": {"valence_offset_eV": -0.6, "conduction_offset_eV": 0.43, "work_of_separation_J_per_m2": 0.78, "shortest_distance_across_A": 2.52, "interface_dipole_eV": -0.43, "alignment": "straddling (type I), with the lower conduction edge in ZnSnSb₂ and the higher valence edge in ZnSnSb₂"}, "standard_errors": {}, "definitions": {"valence_offset_eV": "The film's valence edge less the substrate's.", "conduction_offset_eV": "The film's conduction edge less the substrate's.", "work_of_separation_J_per_m2": "The energy to part the interface into two relaxed slabs, with the film still strained.", "shortest_distance_across_A": "The shortest distance between an atom of the substrate and one of the film.", "interface_dipole_eV": "How far joining raises the film's levels against the substrate's, from where a common vacuum level puts them."}, "search": ["the learned potential PET-MAD, with D3's dispersion, relaxed 32 placings, and has a work of separation of 0.78 J/m² for this one", "ZnSnSb₂ ends, before relaxing and in one cell of its face, in Sb₂, Zn₂Sn₂ at 1.7 Å (the cut goes through a plane of Sb₃, and leaves it partly filled, with Sb₂)", "AlInAs₂(001) is made neutral by a partly filled outer plane, and ends, before relaxing and in 2 cells of its face, in In, As₂ at 1.6 Å, Al₂ at 2.9 Å", "AlInAs₂'s indices are on its ordered cell's axes, and its (001) is the (100) face of its parent zincblende"], "other_endings": [], "bonding": "shortest distance across 2.52 Å (In–Zn, the film's atom first); contacts within 1.17 times their covalent radii and 0.7 Å of both atoms' shortest: In–Zn 2.5 per nm² at 2.52–2.75 Å, As–Sb 5.0 per nm² at 2.60–2.66 Å, In–Sn 1.9 per nm² at 2.89–3.12 Å, In–Sb 1.9 per nm² at 3.01–3.19 Å", "structure": {"cell_A": [[12.574, 0.0, 0.0], [0.0, 12.616, 0.0], [0.0, 0.0, 60.48]], "symbols": "Sb Sb Zn Zn Sn Sn Sb Sb Sb Sb Zn Zn Sn Sn Sb Sb Sb Sb Zn Zn Sn Sn Sb Sb Sb Sb Zn Zn Sn Sn Sb Sb Sb Sb Zn Zn Sn Sn Sb Sb Sb Sb Zn Zn Sn Sn Sb Sb Sb Sb Zn Zn Sn Sn Sb Sb Sb Sb Zn Zn Sn Sn Sb Sb Sb Sb Zn Zn Sn Sn Sb Sb Sb Sb Zn Zn Sn Sn Sb Sb Sb Sb Zn Zn Sn Sn Sb Sb Sb Sb Zn Zn Sn Sn Sb Sb Sb Sb Zn Zn Sn Sn Sb Sb Sb Sb Zn Zn Sn Sn Sb Sb In As As Al Al As As In In As As Al Al As As In In As As Al Al As As In In As As Al Al As As In In As As Al Al As As In In As As Al Al As As In In As As Al Al As As In In As As Al Al As As In In As As Al Al As As In In As As Al Al As As In In As As Al Al As As In In As As Al Al As As In In As As Al Al As As In In As As Al Al As As In In As As Al Al As As In In As As Al Al As As In In As As Al Al As As In In As As Al Al As As In In As As Al Al As As In In As As Al Al As As In", "substrate_atoms": 112, "positions_from_the_learned_potential_A": [[5.5, 4.49, 7.41], [1.2, 2.34, 7.37], [2.34, 8.56, 9.5], [0.42, 0.64, 9.2], [3.28, 3.42, 9.05], [0.52, 6.52, 9.12], [1.5, 11.02, 10.29], [4.62, 7.72, 10.54], [4.75, 1.57, 10.62], [1.66, 4.73, 10.96], [12.54, 3.11, 12.16], [3.2, 6.33, 12.24], [12.51, 9.46, 12.12], [3.09, 12.53, 12.16], [4.72, 4.73, 13.58], [1.4, 1.58, 13.74], [1.74, 7.88, 13.74], [4.72, 11.04, 13.91], [3.14, 9.46, 15.32], [0.0, 0.0, 15.32], [3.14, 3.15, 15.32], [0.0, 6.31, 15.32], [1.57, 11.04, 16.72], [4.55, 7.88, 16.89], [4.88, 1.58, 16.89], [1.57, 4.73, 17.06], [0.0, 3.15, 18.46], [3.14, 6.31, 18.46], [0.0, 9.46, 18.46], [3.14, 0.0, 18.46], [4.72, 4.73, 19.86], [1.4, 1.58, 20.03], [1.74, 7.88, 20.03], [4.72, 11.04, 20.2], [3.14, 9.46, 21.6], [0.0, 0.0, 21.6], [3.14, 3.15, 21.6], [0.0, 6.31, 21.6], [1.57, 11.04, 23.01], [4.55, 7.88, 23.18], [4.88, 1.58, 23.18], [1.57, 4.73, 23.34], [12.45, 3.27, 24.76], [3.38, 6.09, 24.78], [0.12, 9.34, 24.68], [3.08, 0.08, 24.72], [4.8, 4.55, 26.43], [1.51, 1.84, 26.28], [1.72, 7.6, 26.22], [4.6, 11.03, 26.43], [2.59, 9.66, 27.44], [12.45, 0.27, 27.47], [2.84, 3.38, 28.35], [12.06, 6.97, 27.89], [2.8, 0.64, 29.94], [0.16, 5.1, 30.01], [11.79, 4.49, 7.41], [7.48, 2.34, 7.37], [8.62, 8.56, 9.5], [6.7, 0.64, 9.2], [9.57, 3.42, 9.05], [6.81, 6.52, 9.12], [7.79, 11.02, 10.29], [10.91, 7.72, 10.54], [11.04, 1.57, 10.62], [7.94, 4.73, 10.96], [6.25, 3.11, 12.16], [9.48, 6.33, 12.24], [6.22, 9.46, 12.12], [9.37, 12.53, 12.16], [11.0, 4.73, 13.58], [7.69, 1.58, 13.74], [8.03, 7.88, 13.74], [11.0, 11.04, 13.91], [9.43, 9.46, 15.32], [6.29, 0.0, 15.32], [9.43, 3.15, 15.32], [6.29, 6.31, 15.32], [7.86, 11.04, 16.72], [10.83, 7.88, 16.89], [11.17, 1.58, 16.89], [7.86, 4.73, 17.06], [6.29, 3.15, 18.46], [9.43, 6.31, 18.46], [6.29, 9.46, 18.46], [9.43, 0.0, 18.46], [11.0, 4.73, 19.86], [7.69, 1.58, 20.03], [8.03, 7.88, 20.03], [11.0, 11.04, 20.2], [9.43, 9.46, 21.6], [6.29, 0.0, 21.6], [9.43, 3.15, 21.6], [6.29, 6.31, 21.6], [7.86, 11.04, 23.01], [10.83, 7.88, 23.18], [11.17, 1.58, 23.18], [7.86, 4.73, 23.34], [6.27, 3.17, 24.75], [9.32, 6.4, 24.77], [6.27, 9.48, 24.73], [9.52, 12.5, 24.72], [10.92, 4.91, 26.22], [7.85, 1.59, 26.17], [7.97, 8.01, 26.39], [11.12, 10.87, 26.46], [9.96, 8.98, 27.99], [6.44, 12.5, 27.51], [9.64, 3.0, 27.9], [6.59, 6.13, 28.1], [10.27, 11.08, 29.98], [7.73, 2.81, 30.16], [2.8, 0.79, 53.11], [1.06, 8.16, 52.82], [2.03, 11.08, 52.82], [0.28, 12.14, 51.35], [11.6, 8.35, 51.35], [12.21, 10.25, 49.92], [3.45, 8.98, 49.92], [2.8, 0.79, 48.26], [1.54, 9.62, 48.26], [0.91, 7.72, 46.6], [2.17, 11.51, 46.6], [0.29, 12.14, 45.19], [11.6, 8.35, 45.19], [12.23, 10.25, 43.79], [3.43, 8.99, 43.79], [2.8, 0.79, 42.13], [1.54, 9.62, 42.13], [0.91, 7.72, 40.47], [2.17, 11.51, 40.47], [0.29, 12.14, 39.06], [11.6, 8.35, 39.06], [12.23, 10.25, 37.66], [3.43, 8.99, 37.66], [2.8, 0.79, 35.99], [1.54, 9.62, 35.99], [0.91, 7.73, 34.32], [2.21, 11.49, 34.32], [0.34, 12.18, 32.94], [11.64, 8.31, 32.86], [12.28, 10.29, 31.48], [3.36, 9.06, 31.42], [1.73, 10.4, 29.74], [5.31, 8.36, 53.11], [3.58, 3.11, 52.82], [4.54, 6.04, 52.82], [2.8, 7.09, 51.35], [1.54, 3.31, 51.35], [2.15, 5.21, 49.92], [5.96, 3.93, 49.92], [5.32, 8.36, 48.26], [4.06, 4.57, 48.26], [3.43, 2.68, 46.6], [4.69, 6.46, 46.6], [2.8, 7.09, 45.19], [1.54, 3.31, 45.19], [2.17, 5.2, 43.79], [5.94, 3.94, 43.79], [5.32, 8.36, 42.13], [4.06, 4.57, 42.13], [3.43, 2.68, 40.47], [4.69, 6.46, 40.47], [2.8, 7.09, 39.06], [1.54, 3.31, 39.06], [2.17, 5.2, 37.66], [5.94, 3.94, 37.66], [5.32, 8.36, 35.99], [4.06, 4.57, 35.99], [3.39, 2.71, 34.34], [4.67, 6.47, 34.29], [2.75, 7.12, 32.86], [1.61, 3.47, 32.87], [2.44, 5.22, 31.35], [5.72, 4.07, 31.3], [5.12, 7.87, 29.86], [10.34, 10.89, 53.11], [8.61, 5.64, 52.82], [9.57, 8.56, 52.82], [7.83, 9.61, 51.35], [6.57, 5.83, 51.35], [7.18, 7.73, 49.92], [10.99, 6.45, 49.92], [10.35, 10.88, 48.26], [9.09, 7.1, 48.26], [8.46, 5.2, 46.6], [9.72, 8.99, 46.6], [7.83, 9.62, 45.19], [6.57, 5.83, 45.19], [7.2, 7.72, 43.79], [10.97, 6.46, 43.79], [10.35, 10.88, 42.13], [9.09, 7.1, 42.13], [8.46, 5.2, 40.47], [9.72, 8.99, 40.47], [7.83, 9.62, 39.06], [6.57, 5.83, 39.06], [7.2, 7.72, 37.66], [10.97, 6.46, 37.66], [10.35, 10.88, 35.99], [9.09, 7.1, 35.99], [8.43, 5.19, 34.33], [9.78, 8.96, 34.32], [7.82, 9.54, 33.01], [6.56, 5.79, 32.88], [7.17, 7.75, 31.56], [10.93, 6.38, 31.5], [9.02, 7.15, 29.78], [0.28, 5.84, 53.11], [11.12, 0.59, 52.82], [12.09, 3.51, 52.82], [10.34, 4.57, 51.35], [9.09, 0.78, 51.35], [9.7, 2.68, 49.92], [0.93, 1.41, 49.92], [0.29, 5.83, 48.26], [11.6, 2.05, 48.26], [10.97, 0.16, 46.6], [12.23, 3.94, 46.6], [10.35, 4.57, 45.19], [9.09, 0.78, 45.19], [9.72, 2.68, 43.79], [0.91, 1.42, 43.79], [0.29, 5.83, 42.13], [11.6, 2.05, 42.13], [10.97, 0.16, 40.47], [12.23, 3.94, 40.47], [10.35, 4.57, 39.06], [9.09, 0.78, 39.06], [9.72, 2.68, 37.66], [0.91, 1.42, 37.66], [0.29, 5.83, 35.99], [11.6, 2.05, 35.99], [11.03, 0.13, 34.38], [12.26, 3.94, 34.32], [10.34, 4.55, 32.98], [9.1, 0.77, 33.1], [9.85, 2.53, 31.64], [0.87, 1.5, 31.52], [11.39, 1.34, 29.7], [7.83, 3.32, 53.11], [6.09, 10.68, 52.82], [7.06, 0.99, 52.82], [5.31, 2.05, 51.35], [4.06, 10.88, 51.35], [4.67, 0.16, 49.92], [8.48, 11.5, 49.92], [7.83, 3.31, 48.26], [6.57, 12.14, 48.26], [5.94, 10.25, 46.6], [7.2, 1.42, 46.6], [5.32, 2.05, 45.19], [4.06, 10.88, 45.19], [4.69, 0.15, 43.79], [8.46, 11.51, 43.79], [7.83, 3.31, 42.13], [6.57, 12.14, 42.13], [5.94, 10.25, 40.47], [7.2, 1.42, 40.47], [5.32, 2.05, 39.06], [4.06, 10.88, 39.06], [4.69, 0.15, 37.66], [8.46, 11.51, 37.66], [7.83, 3.31, 35.99], [6.57, 12.14, 35.99], [5.96, 10.24, 34.37], [7.14, 1.45, 34.34], [5.3, 2.26, 32.92], [4.11, 10.84, 32.92], [4.71, 0.23, 31.67], [8.4, 11.51, 31.73], [6.74, 12.61, 30.01]], "relaxed_positions_A": [[5.5, 4.49, 7.41], [1.2, 2.34, 7.37], [2.34, 8.56, 9.5], [0.42, 0.64, 9.2], [3.28, 3.42, 9.05], [0.52, 6.52, 9.12], [1.5, 11.02, 10.29], [4.62, 7.72, 10.54], [4.75, 1.57, 10.62], [1.66, 4.73, 10.96], [12.54, 3.11, 12.16], [3.2, 6.33, 12.24], [12.51, 9.46, 12.12], [3.09, 12.53, 12.16], [4.72, 4.73, 13.58], [1.4, 1.58, 13.74], [1.74, 7.88, 13.74], [4.72, 11.04, 13.91], [3.14, 9.46, 15.32], [0.0, 0.0, 15.32], [3.14, 3.15, 15.32], [0.0, 6.31, 15.32], [1.57, 11.04, 16.72], [4.55, 7.88, 16.89], [4.88, 1.58, 16.89], [1.57, 4.73, 17.06], [0.0, 3.15, 18.46], [3.14, 6.31, 18.46], [0.0, 9.46, 18.46], [3.14, 0.0, 18.46], [4.72, 4.73, 19.86], [1.4, 1.58, 20.03], [1.74, 7.88, 20.03], [4.72, 11.04, 20.2], [3.14, 9.46, 21.6], [0.0, 0.0, 21.6], [3.14, 3.15, 21.6], [0.0, 6.31, 21.6], [1.57, 11.04, 23.01], [4.55, 7.88, 23.18], [4.88, 1.58, 23.18], [1.57, 4.73, 23.34], [12.45, 3.27, 24.78], [3.39, 6.07, 24.77], [0.15, 9.33, 24.67], [3.07, 0.08, 24.72], [4.81, 4.54, 26.46], [1.5, 1.82, 26.3], [1.73, 7.58, 26.23], [4.61, 11.04, 26.42], [2.63, 9.65, 27.44], [12.49, 0.19, 27.52], [2.81, 3.41, 28.37], [12.05, 7.0, 27.88], [2.8, 0.65, 29.95], [0.16, 5.13, 30.0], [11.79, 4.49, 7.41], [7.48, 2.34, 7.37], [8.62, 8.56, 9.5], [6.7, 0.64, 9.2], [9.57, 3.42, 9.05], [6.81, 6.52, 9.12], [7.79, 11.02, 10.29], [10.91, 7.72, 10.54], [11.04, 1.57, 10.62], [7.94, 4.73, 10.96], [6.25, 3.11, 12.16], [9.48, 6.33, 12.24], [6.22, 9.46, 12.12], [9.37, 12.53, 12.16], [11.0, 4.73, 13.58], [7.69, 1.58, 13.74], [8.03, 7.88, 13.74], [11.0, 11.04, 13.91], [9.43, 9.46, 15.32], [6.29, 0.0, 15.32], [9.43, 3.15, 15.32], [6.29, 6.31, 15.32], [7.86, 11.04, 16.72], [10.83, 7.88, 16.89], [11.17, 1.58, 16.89], [7.86, 4.73, 17.06], [6.29, 3.15, 18.46], [9.43, 6.31, 18.46], [6.29, 9.46, 18.46], [9.43, 0.0, 18.46], [11.0, 4.73, 19.86], [7.69, 1.58, 20.03], [8.03, 7.88, 20.03], [11.0, 11.04, 20.2], [9.43, 9.46, 21.6], [6.29, 0.0, 21.6], [9.43, 3.15, 21.6], [6.29, 6.31, 21.6], [7.86, 11.04, 23.01], [10.83, 7.88, 23.18], [11.17, 1.58, 23.18], [7.86, 4.73, 23.34], [6.27, 3.17, 24.74], [9.32, 6.39, 24.77], [6.27, 9.49, 24.72], [9.52, 12.5, 24.71], [10.91, 4.91, 26.23], [7.84, 1.58, 26.16], [7.97, 8.01, 26.38], [11.13, 10.85, 26.44], [9.97, 8.97, 28.0], [6.47, 12.48, 27.51], [9.63, 2.98, 27.9], [6.56, 6.18, 28.08], [10.27, 11.05, 29.97], [7.7, 2.84, 30.16], [2.8, 0.81, 53.11], [1.06, 8.17, 52.83], [2.03, 11.1, 52.82], [0.28, 12.15, 51.35], [11.6, 8.37, 51.35], [12.21, 10.27, 49.92], [3.45, 8.99, 49.92], [2.8, 0.8, 48.26], [1.54, 9.63, 48.26], [0.92, 7.74, 46.6], [2.17, 11.52, 46.6], [0.29, 12.15, 45.19], [11.6, 8.37, 45.19], [12.23, 10.26, 43.79], [3.43, 9.0, 43.79], [2.8, 0.8, 42.13], [1.54, 9.63, 42.13], [0.92, 7.74, 40.47], [2.17, 11.52, 40.47], [0.29, 12.15, 39.06], [11.6, 8.37, 39.06], [12.23, 10.26, 37.66], [3.43, 9.0, 37.66], [2.8, 0.8, 35.99], [1.54, 9.63, 35.99], [0.91, 7.75, 34.33], [2.21, 11.5, 34.32], [0.33, 12.18, 32.93], [11.63, 8.32, 32.86], [12.27, 10.29, 31.47], [3.32, 9.07, 31.43], [1.71, 10.39, 29.71], [5.31, 8.38, 53.11], [3.58, 3.13, 52.83], [4.54, 6.05, 52.82], [2.8, 7.1, 51.35], [1.54, 3.32, 51.35], [2.15, 5.22, 49.92], [5.96, 3.94, 49.92], [5.32, 8.37, 48.26], [4.06, 4.59, 48.26], [3.43, 2.69, 46.6], [4.69, 6.48, 46.6], [2.8, 7.11, 45.19], [1.54, 3.32, 45.19], [2.17, 5.21, 43.79], [5.94, 3.95, 43.79], [5.32, 8.37, 42.13], [4.06, 4.59, 42.13], [3.43, 2.69, 40.47], [4.69, 6.48, 40.47], [2.8, 7.11, 39.06], [1.54, 3.32, 39.06], [2.17, 5.21, 37.66], [5.94, 3.95, 37.66], [5.32, 8.37, 35.99], [4.06, 4.59, 35.99], [3.4, 2.72, 34.35], [4.66, 6.49, 34.3], [2.74, 7.12, 32.87], [1.62, 3.49, 32.87], [2.45, 5.23, 31.34], [5.68, 4.09, 31.31], [5.12, 7.89, 29.91], [10.34, 10.9, 53.11], [8.61, 5.65, 52.83], [9.57, 8.57, 52.82], [7.83, 9.63, 51.35], [6.57, 5.84, 51.35], [7.18, 7.74, 49.92], [10.99, 6.47, 49.92], [10.35, 10.89, 48.26], [9.09, 7.11, 48.26], [8.46, 5.22, 46.6], [9.72, 9.0, 46.6], [7.83, 9.63, 45.19], [6.57, 5.84, 45.19], [7.2, 7.74, 43.79], [10.97, 6.48, 43.79], [10.35, 10.89, 42.13], [9.09, 7.11, 42.13], [8.46, 5.22, 40.47], [9.72, 9.0, 40.47], [7.83, 9.63, 39.06], [6.57, 5.84, 39.06], [7.2, 7.74, 37.66], [10.97, 6.48, 37.66], [10.35, 10.89, 35.99], [9.09, 7.11, 35.99], [8.43, 5.21, 34.34], [9.78, 8.98, 34.33], [7.82, 9.56, 33.04], [6.55, 5.78, 32.89], [7.16, 7.76, 31.61], [10.93, 6.38, 31.49], [8.97, 7.15, 29.81], [0.28, 5.85, 53.11], [11.12, 0.6, 52.83], [12.09, 3.53, 52.82], [10.34, 4.58, 51.35], [9.09, 0.8, 51.35], [9.7, 2.7, 49.92], [0.93, 1.42, 49.92], [0.29, 5.85, 48.26], [11.6, 2.06, 48.26], [10.97, 0.17, 46.6], [12.23, 3.95, 46.6], [10.35, 4.58, 45.19], [9.09, 0.8, 45.19], [9.72, 2.69, 43.79], [0.91, 1.43, 43.79], [0.29, 5.85, 42.13], [11.6, 2.06, 42.13], [10.97, 0.17, 40.47], [12.23, 3.95, 40.47], [10.35, 4.58, 39.06], [9.09, 0.8, 39.06], [9.72, 2.69, 37.66], [0.91, 1.43, 37.66], [0.29, 5.85, 35.99], [11.6, 2.06, 35.99], [11.03, 0.15, 34.38], [12.27, 3.95, 34.33], [10.33, 4.55, 32.99], [9.1, 0.78, 33.09], [9.85, 2.56, 31.63], [0.89, 1.51, 31.52], [11.42, 1.4, 29.7], [7.83, 3.33, 53.11], [6.09, 10.7, 52.83], [7.06, 1.0, 52.82], [5.31, 2.06, 51.35], [4.06, 10.89, 51.35], [4.67, 0.17, 49.92], [8.48, 11.51, 49.92], [7.83, 3.32, 48.26], [6.57, 12.16, 48.26], [5.94, 10.26, 46.6], [7.2, 1.43, 46.6], [5.32, 2.06, 45.19], [4.06, 10.89, 45.19], [4.69, 0.17, 43.79], [8.46, 11.52, 43.79], [7.83, 3.32, 42.13], [6.57, 12.16, 42.13], [5.94, 10.26, 40.47], [7.2, 1.43, 40.47], [5.32, 2.06, 39.06], [4.06, 10.89, 39.06], [4.69, 0.17, 37.66], [8.46, 11.52, 37.66], [7.83, 3.32, 35.99], [6.57, 12.16, 35.99], [5.95, 10.26, 34.38], [7.14, 1.46, 34.35], [5.31, 2.26, 32.92], [4.1, 10.85, 32.92], [4.72, 0.24, 31.68], [8.4, 11.51, 31.72], [6.74, 12.6, 30.01]], "largest_force_eV_per_A": 0.051}, "notes_on_the_results": {"known_limit": "Our DFT code often warns that a k-mesh, which is shifted off Γ, lacks the crystal's symmetry. For 107 bulk crystals with that warning, the HSE06 gaps were within 0.1 eV of VASP's. Its effect on the slabs is untested. ", "warnings": ["ZnSnSb₂'s bare levels, and so the dipole, are those of its partly filled plane, and may be far from a real surface's. So may the line-up, where the crystals hardly bond.", "r²SCAN all but closes ZnSnSb₂'s gap, so its edges are less sure.", "AlInAs₂'s bare levels, and so the dipole, are those of its partly filled plane, and may be far from a real surface's. So may the line-up, where the crystals hardly bond.", "The joined cell has next to no gap in r²SCAN, so the offsets depend on how the states there are filled.", "The joined cell has rearranged, moving an atom of Sb in ZnSnSb₂ by 3.3 Å and an atom of In in AlInAs₂ by 3.5 Å, and another search could end elsewhere.", "The crystals have begun to react or mix, and the values include that. These atoms have lost at least half of their shortest bonds to their own crystal, and are bonded to the other: 1 Sb of ZnSnSb₂ (from Zn to As) and 2 Sb of ZnSnSb₂ (from Sn to As).", "Alone, the slab of ZnSnSb₂ has rearranged, moving an atom of Zn by 1.3 Å. Its bare levels are that slab's, and the work is measured against it.", "Alone, the slab of AlInAs₂ has rearranged, moving an atom of In by 1.2 Å. Its bare levels are that slab's, and the work is measured against it."]}, "run_times": ["structure search with the learned potential PET-MAD and D3 (272 atoms): 830 s on 16 vCPUs (AMD EPYC).", "r²SCAN+rVV10 potentials and edges of a bulk crystal in our DFT code, 2 runs (4 to 8 atoms): 4 to 10 s each on 16 vCPUs (AMD EPYC).", "HSE06 band edges of a bulk crystal in our DFT code, 2 runs (4 to 8 atoms): 7 to 34 s each on 16 vCPUs (AMD EPYC, Intel Xeon).", "r²SCAN+rVV10 relaxation of a slab in our DFT code (272 atoms): 562 s on 60 vCPUs (Intel Xeon).", "r²SCAN+rVV10 single point of a slab in our DFT code (272 atoms): 450 s on 60 vCPUs (Intel Xeon).", "r²SCAN+rVV10 relaxation of a slab in our DFT code, 2 runs (112 to 160 atoms): 274 to 307 s each on 16 vCPUs (AMD EPYC, Intel Xeon).", "r²SCAN+rVV10 single point of a slab in our DFT code, 2 runs (112 to 160 atoms): 165 to 168 s each on 16 vCPUs (Intel Xeon).", "r²SCAN+rVV10 relaxation of a slab in our DFT code, with no result as it stopped with an error, 2 runs: 365 to 370 s each on 16 vCPUs (AMD EPYC, Intel Xeon).", "r²SCAN+rVV10 single point of a slab in our DFT code, with no result as it stopped with an error, 2 runs: 358 to 407 s each on 16 vCPUs (Intel Xeon)."]}